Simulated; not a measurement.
{"formula": "La3AuSnS7", "space_group": "P6_3", "property": "infrared spectrum", "method": {"name": "r²SCAN, from the harmonic vibrations at Γ and the Born charges", "program": "dft", "known_error": "In our tests of r²SCAN on 200 measured infrared and Raman lines of 41 crystals, half of the frequencies were within 1.6% and nine in ten within 7%, soft ones worst, but no intensity was compared with a measurement."}, "notes": ["By symmetry, the optical modes are 12E2, seen in Raman spectra alone; 11A + 11E1, seen in both Raman and infrared spectra; and 12B, seen in neither.", "Only a few kinds of bond are examined in naming a mode's motion, so it may also stretch others.", "The lines are at their harmonic, transverse frequencies. Stability away from Γ wasn't calculated. Intensities are areas, averaged over directions and for a mole of the formula as it's written. A relative one has the largest as 100, and is null where symmetry forbids the line. Brackets give the direction of the field that is absorbed. Only the main shares of the kinetic energy are given.", "The values leave out spin–orbit coupling.", "The remaining notes are on the crystal's structure and ground state.", "The gap in r²SCAN is typically 20 to 30% too narrow, by our tests."], "caution": "Some of these results are doubtful; see the notes after them.", "structure": {"cell": {"a": 10.453, "c": 6.091}, "sites": [["La", "6c", 0.1312, 0.3579, 0], ["Au", "2a", 0, 0, 0.0366], ["Sn", "2b", "1/3", "2/3", 0.4216], ["S", "2b", "1/3", "2/3", 0.8089], ["S", "6c", 0.0947, 0.5776, 0.2548], ["S", "6c", 0.0996, 0.2656, 0.523]], "relaxed_in": "r²SCAN", "starting_structure": "a guess, made by putting other elements into another crystal's structure, and relaxing or resizing it with learned potentials"}, "values": {"infrared_active_lines": 22, "strongest_line_cm-1": 182, "its_intensity_km_per_mol": 1491, "total_intensity_km_per_mol": 5038, "highest_polar_longitudinal_frequency_cm-1": 396, "lines": [{"frequency_cm-1": 42, "symmetry": "A (∥ c)", "relative_intensity": 2, "raman_active": true, "kinetic_energy": "Au 53%, La 34%"}, {"frequency_cm-1": 53, "symmetry": "A (∥ c)", "relative_intensity": 0, "raman_active": true, "kinetic_energy": "La 67%, Au 22%"}, {"frequency_cm-1": 61, "symmetry": "E2", "relative_intensity": null, "raman_active": true, "kinetic_energy": "Au 80%"}, {"frequency_cm-1": 64, "symmetry": "E1 (⊥ c)", "relative_intensity": 0, "raman_active": true, "kinetic_energy": "Au 60%"}, {"frequency_cm-1": 74, "symmetry": "E2", "relative_intensity": null, "raman_active": true, "kinetic_energy": "Sn 55%, La 22%, S 18%"}, {"frequency_cm-1": 74, "symmetry": "E1 (⊥ c)", "relative_intensity": 0, "raman_active": true, "kinetic_energy": "La 81%"}, {"frequency_cm-1": 79, "symmetry": "B", "relative_intensity": null, "raman_active": false, "kinetic_energy": "La 51%, Sn 33%"}, {"frequency_cm-1": 83, "symmetry": "E2", "relative_intensity": null, "raman_active": true, "kinetic_energy": "La 86%"}, {"frequency_cm-1": 85, "symmetry": "B", "relative_intensity": null, "raman_active": false, "kinetic_energy": "Au 92%"}, {"frequency_cm-1": 88, "symmetry": "B", "relative_intensity": null, "raman_active": false, "kinetic_energy": "La 89%"}, {"frequency_cm-1": 90, "symmetry": "E1 (⊥ c)", "relative_intensity": 4, "raman_active": true, "kinetic_energy": "La 46%, Sn 37%, S 16%"}, {"frequency_cm-1": 94, "symmetry": "E2", "relative_intensity": null, "raman_active": true, "kinetic_energy": "La 85%"}, {"frequency_cm-1": 110, "symmetry": "A (∥ c)", "relative_intensity": 4, "raman_active": true, "kinetic_energy": "Sn 44%, La 29%, S 27%"}, {"frequency_cm-1": 114, "symmetry": "E2", "relative_intensity": null, "raman_active": true, "kinetic_energy": "La 75%"}, {"frequency_cm-1": 115, "symmetry": "E1 (⊥ c)", "relative_intensity": 3, "raman_active": true, "kinetic_energy": "La 80%"}, {"frequency_cm-1": 130, "symmetry": "B", "relative_intensity": null, "raman_active": false, "kinetic_energy": "La 69%, Sn 20%"}, {"frequency_cm-1": 134, "symmetry": "B", "relative_intensity": null, "raman_active": false, "kinetic_energy": "La 76%, Sn 17%"}, {"frequency_cm-1": 150, "symmetry": "A (∥ c)", "relative_intensity": 21, "raman_active": true, "kinetic_energy": "La 61%, S 37%"}, {"frequency_cm-1": 152, "symmetry": "E1 (⊥ c)", "relative_intensity": 3, "raman_active": true, "kinetic_energy": "S 89%"}, {"frequency_cm-1": 165, "symmetry": "A (∥ c)", "relative_intensity": 22, "raman_active": true, "kinetic_energy": "S 48%, La 48%"}, {"frequency_cm-1": 167, "symmetry": "E2", "relative_intensity": null, "raman_active": true, "kinetic_energy": "S 93%"}, {"frequency_cm-1": 172, "symmetry": "B", "relative_intensity": null, "raman_active": false, "kinetic_energy": "S 95%"}, {"frequency_cm-1": 177, "symmetry": "E1 (⊥ c)", "relative_intensity": 3, "raman_active": true, "kinetic_energy": "S 94%"}, {"frequency_cm-1": 178, "symmetry": "A (∥ c)", "relative_intensity": 8, "raman_active": true, "kinetic_energy": "S 83%"}, {"frequency_cm-1": 179, "symmetry": "E2", "relative_intensity": null, "raman_active": true, "kinetic_energy": "S 96%"}, {"frequency_cm-1": 182, "symmetry": "E1 (⊥ c)", "relative_intensity": 100, "raman_active": true, "kinetic_energy": "S 86%"}, {"frequency_cm-1": 187, "symmetry": "E2", "relative_intensity": null, "raman_active": true, "kinetic_energy": "S 93%"}, {"frequency_cm-1": 198, "symmetry": "A (∥ c)", "relative_intensity": 13, "raman_active": true, "kinetic_energy": "S 88%"}, {"frequency_cm-1": 199, "symmetry": "B", "relative_intensity": null, "raman_active": false, "kinetic_energy": "S 98%"}, {"frequency_cm-1": 201, "symmetry": "E1 (⊥ c)", "relative_intensity": 92, "raman_active": true, "kinetic_energy": "S 90%"}, {"frequency_cm-1": 212, "symmetry": "E2", "relative_intensity": null, "raman_active": true, "kinetic_energy": "S 97%"}, {"frequency_cm-1": 213, "symmetry": "B", "relative_intensity": null, "raman_active": false, "kinetic_energy": "S 96%"}, {"frequency_cm-1": 221, "symmetry": "A (∥ c)", "relative_intensity": 13, "raman_active": true, "kinetic_energy": "S 92%"}, {"frequency_cm-1": 236, "symmetry": "E2", "relative_intensity": null, "raman_active": true, "kinetic_energy": "S 93%"}, {"frequency_cm-1": 241, "symmetry": "B", "relative_intensity": null, "raman_active": false, "kinetic_energy": "S 92%"}, {"frequency_cm-1": 263, "symmetry": "E1 (⊥ c)", "relative_intensity": 3, "raman_active": true, "kinetic_energy": "S 97%"}, {"frequency_cm-1": 284, "symmetry": "E1 (⊥ c)", "relative_intensity": 2, "raman_active": true, "kinetic_energy": "S 92%", "motion": "stretches Au–S"}, {"frequency_cm-1": 284, "symmetry": "B", "relative_intensity": null, "raman_active": false, "kinetic_energy": "S 100%", "motion": "stretches Au–S"}, {"frequency_cm-1": 286, "symmetry": "E2", "relative_intensity": null, "raman_active": true, "kinetic_energy": "S 93%", "motion": "stretches Au–S"}, {"frequency_cm-1": 290, "symmetry": "A (∥ c)", "relative_intensity": 2, "raman_active": true, "kinetic_energy": "S 99%", "motion": "stretches Au–S"}, {"frequency_cm-1": 340, "symmetry": "E1 (⊥ c)", "relative_intensity": 27, "raman_active": true, "kinetic_energy": "S 82%, Sn 18%", "motion": "stretches Sn–S"}, {"frequency_cm-1": 340, "symmetry": "A (∥ c)", "relative_intensity": 0, "raman_active": true, "kinetic_energy": "S 99%", "motion": "stretches Sn–S"}, {"frequency_cm-1": 341, "symmetry": "B", "relative_intensity": null, "raman_active": false, "kinetic_energy": "S 99%", "motion": "stretches Sn–S"}, {"frequency_cm-1": 350, "symmetry": "E2", "relative_intensity": null, "raman_active": true, "kinetic_energy": "S 80%, Sn 19%", "motion": "stretches Sn–S"}, {"frequency_cm-1": 386, "symmetry": "A (∥ c)", "relative_intensity": 14, "raman_active": true, "kinetic_energy": "S 82%, Sn 18%", "motion": "stretches Sn–S"}, {"frequency_cm-1": 387, "symmetry": "B", "relative_intensity": null, "raman_active": false, "kinetic_energy": "S 81%, Sn 19%", "motion": "stretches Sn–S"}]}, "ground_state": {"method": "r²SCAN", "program": "dft", "energy_above_hull_meV_per_atom": 0, "magnetic_order": "none"}, "notes_on_the_results": {"notes": ["The second strongest line, at 201 cm⁻¹, is 92% as strong as the strongest, so a small error could make them change places.", "The Born charges, as means over directions and each element's atoms, are 4.21 for La, 0.37 for Au, 3.31 for Sn and −2.33 for S. A line's dipole needn't follow from the mean Born charges, since their principal values run from 3.35 to 5.21 for La and from −2.94 to −1.73 for S."]}, "run_times": {"this_property": ["r²SCAN DFPT Γ-point phonons, permittivity and Born charges with their ground state (24 atoms, 45 k-points, further k-points of its own for the field's response): 96 s on 16 vCPUs (AMD EPYC)."]}}